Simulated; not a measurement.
{"property": "local vibrational modes of a defect", "host": "silicon", "formula": "Si", "defect": "Sn on a site of Si paired with an interstitial H", "symbol": "Sn_Si–H_i", "charge": "-1", "space_group_of_the_host": "Fd-3m", "series": ["Local modes of an interstitial H paired with another defect, in silicon", "Local modes of Sn_Si–H_i in silicon, by charge", "Local modes of Sn_Si–H_i(-1) across hosts"], "method": "Every value is calculated by DFT, and not measured, in the plane-wave PAW program VASP 6.6.1, and is in the meta-GGA r²SCAN unless it's under another method's name. The cell has 216 sites, on the lattice of r²SCAN in our DFT code, with one mean-value k-point, a cutoff of 500 eV and the PAW files H_GW, Si and Sn_d. Its charge has a uniform background, and its forces no correction for that. Each run began with a rough one in PBEsol, from neutral atoms, whose mismatch in charge can set off a BRMIX warning there. The form and spin that it starts from were the lowest at this charge in HSE06, in a search of many sites, shapes and spins in our DFT code, on an earlier build, in which this charge is stable for some Fermi levels. That leaves out states whose carrier spreads into the host's bands. Such a search misses a lower form in about 4% of cases. r²SCAN relaxed that start, and moved the light atom (H#1) by ±0.02 Å along three axes. The other force constants began as the perfect supercell's in r²SCAN, with guessed springs for new bonds. Those that a local mode needs were then calculated, by further moves along it, until at least 95% of it lay along calculated moves. That analysis is by our own code. To compare methods, r²SCAN, the screened hybrid HSE06 and the GGAs PBEsol and RPBE were each set to relax the defect in a cell of 64 sites with one k-point, and to move it there along the highest of those modes, up to three (only the highest of a degenerate set), allowing for a small change in their shape. All keep that one lattice. Each method's own would change its values. A stretch's anharmonic levels solve Schrödinger's equation on r²SCAN's curve along that mode alone. That leaves out its coupling to bends, rotation and the neighbours' own motion, which matters most for H between two atoms or in a strong hydrogen bond. There is no dispersion term, spin–orbit coupling, temperature or zero-point expansion of the lattice.", "lab_check": "For modes of H, r²SCAN passed a check against 43 measured lines, mostly stretches, in Si, Ge, III–V and II–VI compounds and oxides. Taking the anharmonic fundamental where one is given, it was 3.3% off on average and 12% at worst, and its changes between defects in one host were 15% off, with the right sign in all 61 that were over 3%. Ten of those stretches have only a harmonic value, which was 5% too high on average. With the same anharmonic shifts, HSE06 was about 4% off (mostly too high), PBEsol 6% (mostly too low) and RPBE 3%. Over both H and heavier atoms, 45 isotope shifts were 4.6% off. Most of the measured lines were read in abstracts, reviews and tables, and no mode in a gap of the host's bands was among them.", "known_error": "In four defects in silicon, a 2×2×2 k-mesh changed the local modes in this cell by at most 1.3%. But it changed the two of H beside Pt by 6% and 25%, and H beside Ag didn't converge on it, so a defect with a deep level and a soft bond can be much further off. Harder PAW files at 950 eV changed 115 defects' modes by 0.5% on average and 7% at most. Moving every atom changed three defects' by at most 0.2%. A mode near a band's edge can count as local in one cell and not in another, and one can be missed if it's weakly localised, above all in a gap, or if it lies mostly on a displaced neighbour. Under 1,000 cm⁻¹ HSE06's values, which come from its forces, are now and then rough. ", "definitions": "A local mode here lies outside the perfect crystal's phonon bands (over 1% above their top, or in a gap and 2.5% clear of them), and has at least 30% of its kinetic energy on the light atoms and their neighbours. The defect's other atoms may have modes of their own, which are given apart, and only where they were calculated and lie over 2% above the bands. The point group is that of the atoms within about 3 Å of the defect, to 0.05 Å. Modes that it makes degenerate are given as one, at their mean, since the cell's shape and its k-points can split them, and can lower the point group too. Wavenumbers are harmonic unless they're called anharmonic, and are for each element's commonest isotope. Whether a mode shows in infrared absorption or Raman scattering isn't calculated. A light atom's force constants and own wavenumbers are with every other atom held, along its three principal axes, and aren't lines of a spectrum. Its quartiles are those of the wavenumbers among which its kinetic energy along that axis is shared once all atoms move. Inside the host's bands these are rough, since they rest mostly on the perfect crystal's force constants, and are no sharp lines. A small v is a vacancy.", "structure_in_r²SCAN": {"shape": "One H lies between the sites, with 1 Si at 1.62 Å. One Sn lies on a 4-fold site of Si, with 4 Si at 2.56 to 2.69 Å. Those two atoms are 4.31 Å apart.", "point_group": "C3v", "atoms_Å": {"H#1": "0.000 0.000 0.000", "Si#2": "0.936 0.935 -0.935", "Sn#3": "2.490 2.489 -2.492"}, "largest_force_left_eV/Å": 0.005}, "electrons_in_r²SCAN": {"net_spin_μB": 0, "least_gap_within_one_spin_at_the_k_point_eV": 0.8, "energies_of_other_net_spins_above_it_unrelaxed_with_64_sites_and_one_k_point_eV": {"2 μB": 1.05}}, "top_of_the_host's_phonon_bands_in_r²SCAN": "519 cm⁻¹, from the force constants of a perfect cell of 216 sites.", "local_modes": [{"r²SCAN_wavenumber_cm⁻¹": 1389, "degeneracy": 1, "lies": "168% above the host's phonon bands", "motion": "It mainly stretches Si#2–H#1.", "shares_of_its_kinetic_energy": {"H#1": 0.98}, "moves_for_a_longest_of_1": {"H#1": "-0.58 -0.58 0.58"}, "changes_of_bonds_with_those_moves": {"H#1–Si#2": 1.03}, "direction_of_H#1's_move": "0° from a ⟨111⟩ direction", "isotopes_in_r²SCAN": [{"change": "D in place of H at H#1", "wavenumber_cm⁻¹": 994, "shift_cm⁻¹": -395.6, "ratio_of_H's_to_D's": 1.398}], "anharmonic_in_r²SCAN": {"fundamental_cm⁻¹": "not given, as the stretch pulls on the neighbours too hard for one coordinate to describe it, which makes its harmonic value rough too", "change_in_Si#2–H#1_in_Å_and_energy_in_eV": ["-0.401 1.300", "-0.201 0.211", "0.000 0.000", "0.201 0.096", "0.401 0.272", "0.602 0.452", "0.802 0.609"]}, "by_method_with_64_sites_and_one_k_point_cm⁻¹": {"r²SCAN": 1388, "HSE06": 1363, "PBEsol": 1255, "RPBE": 1318}, "methods'_range_as_%_of_their_mean": 10.0}, {"r²SCAN_wavenumber_cm⁻¹": 775, "degeneracy": 2, "split_in_this_cell_into_cm⁻¹": [775, 774], "lies": "49% above the host's phonon bands", "motion": "H#1 moves across its bond to Si#2: a bend, or wag.", "shares_of_its_kinetic_energy": {"H#1": 0.97}, "isotopes_in_r²SCAN": [{"change": "D in place of H at H#1", "wavenumber_cm⁻¹": 559, "shift_cm⁻¹": -215.7, "ratio_of_H's_to_D's": 1.386}], "by_method_with_64_sites_and_one_k_point_cm⁻¹": {"r²SCAN": 806, "HSE06": 829, "PBEsol": 751, "RPBE": 764}, "methods'_range_as_%_of_their_mean": 9.9}], "light_atoms_in_r²SCAN": [{"atom": "H#1", "neighbours_Å": {"Si#2": 1.62}, "principal_axes": [{"axis": "-0.58 -0.58 0.58", "force_constant_eV/Å²": 7.0, "own_wavenumber_cm⁻¹": 1375, "quartiles_cm⁻¹": [1390, 1390, 1390]}, {"axis": "-0.71 0.70 -0.01", "force_constant_eV/Å²": 2.18, "own_wavenumber_cm⁻¹": 767, "quartiles_cm⁻¹": [780, 780, 780]}, {"axis": "0.40 0.42 0.82", "force_constant_eV/Å²": 2.17, "own_wavenumber_cm⁻¹": 766, "quartiles_cm⁻¹": [770, 770, 770]}], "harmonic_zero_point_energy_saved_by_D_meV": 52}], "bonds_by_method_with_64_sites_and_one_k_point_Å": {"H#1–Si#2": {"r²SCAN": 1.612, "HSE06": 1.625, "PBEsol": 1.657, "RPBE": 1.636}}, "host_crystal": {"primitive_cell_Å": ["0.0000 2.7221 -2.7221", "-2.7221 -2.7221 0.0000", "0.0000 2.7221 2.7221"], "supercell_matrices": {"216 sites": [[-3, -6, -3], [-3, 0, 3], [-3, 0, -3]], "64 sites": [[-2, -4, -2], [-2, 0, 2], [-2, 0, -2]]}}, "run_times": ["r²SCAN relaxation, force constants and local modes, in VASP, in the main cell (217 atoms): 4,536 s on 32 vCPUs (AMD EPYC).", "r²SCAN relaxation and displacements, in VASP, in the small cell (65 atoms): 223 s on 16 vCPUs (AMD EPYC).", "HSE06 relaxation and displacements, in VASP, in the small cell (65 atoms): 365 s on 16 vCPUs (Intel Xeon).", "PBEsol relaxation and displacements, in VASP, in the small cell (65 atoms): 139 s on 16 vCPUs (AMD EPYC).", "RPBE relaxation and displacements, in VASP, in the small cell (65 atoms): 118 s on 16 vCPUs (AMD EPYC).", "r²SCAN single point at another spin, in VASP, in the small cell (65 atoms): 79 s on 16 vCPUs (AMD EPYC)."]}